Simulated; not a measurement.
{"series": "Paramagnetic Co as an interstitial, at the charge +2, with S = 3/2", "what_changes": "the host or the site, and with them perhaps the atom that holds the spin", "about": "These values are gathered from the members' own records, and the series may have further members that aren't given here. A pair of members is compared in the methods that have both. The methods disagree on it if two put it in opposite orders, each by more than any stated margin, and it's otherwise too close to tell if one is within that margin. Signs are counted likewise. A percentage is null where the mean size is within the margin. Agreement between methods doesn't show that they're right.", "quantities": [{"quantity": "the isotropic hyperfine coupling of ⁵⁹Co, in MHz", "methods_and_checks": ["These are calculated by DFT in VASP, in HSE06, a dielectric-dependent PBE0, r²SCAN and PBEsol, all at HSE06's static structure, with no spin–orbit coupling. Even in the hybrids, a small isotropic part can be off by tens of per cent or more for that reason, as each record's tests on radicals show. Each cell has one k-point. For the same spin density a coupling goes as 1/S. Against measured couplings, HSE06's median error in size was 7% for nuclei other than transition-metal guests' own, which passed our check, and 39% for those, which missed it: d³ and d⁵ ions were too small, and the d⁷ and d⁸ ions of Co, Ni and Cu too large."], "members": [{"member": "Co_i(+2) in wurtzite GaN", "HSE06": -133.0, "DD-PBE0": -127.0, "PBEsol": -101.0}, {"member": "Co_i(+2) in α-Al₂O₃", "HSE06": -166.0, "DD-PBE0": -175.0, "PBEsol": -135.0}]}, {"quantity": "the net spin in the space that is nearer to the guest than to any other atom, in electrons", "methods_and_checks": ["These are calculated by DFT in VASP, in HSE06, a dielectric-dependent PBE0, r²SCAN and PBEsol, all at HSE06's static structure, with no spin–orbit coupling. Even in the hybrids, a small isotropic part can be off by tens of per cent or more for that reason, as each record's tests on radicals show. Each cell has one k-point. For the same spin density a coupling goes as 1/S. Against measured couplings, HSE06's median error in size was 7% for nuclei other than transition-metal guests' own, which passed our check, and 39% for those, which missed it: d³ and d⁵ ions were too small, and the d⁷ and d⁸ ions of Co, Ni and Cu too large."], "members": [{"member": "Co_i(+2) in wurtzite GaN", "HSE06": 2.527, "DD-PBE0": 2.466, "r²SCAN": 2.392, "PBEsol": 2.202}, {"member": "Co_i(+2) in α-Al₂O₃", "HSE06": 2.607, "DD-PBE0": 2.641, "r²SCAN": 2.535, "PBEsol": 2.422}], "agreement": {"margin": 0.02, "all methods": {"on_each_member's_sign": {"agree": 2, "disagree": 0}, "on_each_pair's_order": {"agree": 1, "disagree": 0}}, "DD-PBE0 against HSE06": {"on_each_member's_sign": {"agree": 2, "disagree": 0}, "on_each_pair's_order": {"agree": 1, "disagree": 0}, "mean_difference": -0.0135, "mean_absolute_difference_as_percent_of_the_mean_size": 1.9, "mean_absolute_difference_in_changes_between_members_as_percent_of_their_mean_size": 118.7}, "r²SCAN against HSE06": {"on_each_member's_sign": {"agree": 2, "disagree": 0}, "on_each_pair's_order": {"agree": 1, "disagree": 0}, "mean_difference": -0.104, "mean_absolute_difference_as_percent_of_the_mean_size": 4.0, "mean_absolute_difference_in_changes_between_members_as_percent_of_their_mean_size": 78.8}, "PBEsol against HSE06": {"on_each_member's_sign": {"agree": 2, "disagree": 0}, "on_each_pair's_order": {"agree": 1, "disagree": 0}, "mean_difference": -0.255, "mean_absolute_difference_as_percent_of_the_mean_size": 9.9, "mean_absolute_difference_in_changes_between_members_as_percent_of_their_mean_size": 175.0}}}]}